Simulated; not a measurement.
{"series": "Reactions of Ta(CH3)3Cl2 in the gas: exchange at Ta–Cl", "what_changes": "the other molecule", "about": "These values are gathered from the members' own records, and the series may have further members that aren't given here. A pair of members is compared in the methods that have both. The methods disagree on it if two put it in opposite orders, each by more than any stated margin, and it's otherwise too close to tell if one is within that margin. Signs are counted likewise. A percentage is null where the mean size is within the margin. Agreement between methods doesn't show that they're right.", "quantities": [{"quantity": "the reaction's enthalpy at 298 K, in kJ/mol", "methods_and_checks": ["Single points in def2-TZVPD in PySCF, on ωB97X-D3(BJ) structures (or in a few cases ωB97X-V's) that the learned potential OrbMol-v2 proposed, with harmonic thermal terms. Each is one reaction of free molecules in the gas, which was listed by rule, and the pair may react faster in another way. Against measurements on small molecules, ωB97M-V missed three of our five marks. Its reaction enthalpies are off by 7 kJ/mol on average (8%) in 27 cases with no transition metal, which passed, and by 20 (24%) in 14 with one, which missed. Its 16 rates of abstraction are off threefold on average, which passed. Its 12 other rates are off twentyfold, and their changes between like cases by 106%, which missed. The worst are its only two of transition metals: Ti(NMe2)4 with NH3 is ten million times too slow, for no known reason, and Fe(CO)4 with H2, which changes spin, 20,000 times too fast. Its 20 activation energies are off by 7 kJ/mol (42%), which missed. In that order CCSD(T), which lacks that Ti case, is off by 6%, 16%, elevenfold, eightfold and 21%. Four more cases have no calculated rate. Nearly all the rates are of silanes and germanes, and none is of Mo, W, Ru, Rh or Ir, nor of an exchange between centres, a silylation, an addition to an oxo or a transfer of O."], "members": [{"member": "Ta(CH3)3Cl2 + Al(CH3)3 → Ta(CH3)4Cl + Al(CH3)2Cl", "ωB97M-V": 20.0, "PW6B95-D3(BJ)": 26.6, "PBE0-D3(BJ)": 25.6, "r²SCAN-D4": 26.1}, {"member": "Ta(CH3)3Cl2 + AlH3 → TaH(CH3)3Cl + AlH2Cl", "ωB97M-V": 15.9, "PW6B95-D3(BJ)": 21.0, "PBE0-D3(BJ)": 18.3, "r²SCAN-D4": 20.5}, {"member": "Ta(CH3)3Cl2 + BH3 → TaH(CH3)3Cl + BH2Cl", "ωB97M-V": 80.2, "PW6B95-D3(BJ)": 82.7, "PBE0-D3(BJ)": 78.5, "r²SCAN-D4": 84.5}, {"member": "Ta(CH3)3Cl2 + CH3C(O)OH → Ta(CH3C(O)O)(CH3)3Cl + HCl", "ωB97M-V": 2.2, "PW6B95-D3(BJ)": 7.7, "PBE0-D3(BJ)": 14.0, "r²SCAN-D4": 6.0}, {"member": "Ta(CH3)3Cl2 + CH3CH2OH → Ta(CH3CH2O)(CH3)3Cl + HCl", "ωB97M-V": -17.6, "PW6B95-D3(BJ)": -15.4, "PBE0-D3(BJ)": -12.9, "r²SCAN-D4": -16.8}, {"member": "Ta(CH3)3Cl2 + CH3OH → Ta(CH3O)(CH3)3Cl + HCl", "ωB97M-V": -16.3, "PW6B95-D3(BJ)": -14.0, "PBE0-D3(BJ)": -11.3, "r²SCAN-D4": -16.2}, {"member": "Ta(CH3)3Cl2 + CH3SH → Ta(CH3S)(CH3)3Cl + HCl", "ωB97M-V": 63.9, "PW6B95-D3(BJ)": 60.7, "PBE0-D3(BJ)": 59.8, "r²SCAN-D4": 63.5}, {"member": "Ta(CH3)3Cl2 + Ga(CH3)3 → Ta(CH3)4Cl + Ga(CH3)2Cl", "note": "Its own record has doubts.", "ωB97M-V": 42.6, "PW6B95-D3(BJ)": 47.3, "PBE0-D3(BJ)": 46.5, "r²SCAN-D4": 47.5}, {"member": "Ta(CH3)3Cl2 + GeH4 → TaH(CH3)3Cl + GeH3Cl", "ωB97M-V": 113.5, "PW6B95-D3(BJ)": 117.9, "PBE0-D3(BJ)": 115.1, "r²SCAN-D4": 122.5}, {"member": "Ta(CH3)3Cl2 + HBr → Ta(CH3)3BrCl + HCl", "ωB97M-V": 5.2, "PW6B95-D3(BJ)": 3.5, "PBE0-D3(BJ)": 3.0, "r²SCAN-D4": 6.1}, {"member": "Ta(CH3)3Cl2 + HCOOH → Ta(HCOO)(CH3)3Cl + HCl", "ωB97M-V": 12.9, "PW6B95-D3(BJ)": 18.1, "PBE0-D3(BJ)": 24.8, "r²SCAN-D4": 16.2}, {"member": "Ta(CH3)3Cl2 + HI → Ta(CH3)3ClI + HCl", "ωB97M-V": 26.3, "PW6B95-D3(BJ)": 21.5, "PBE0-D3(BJ)": 20.2, "r²SCAN-D4": 26.9}, {"member": "Ta(CH3)3Cl2 + In(CH3)3 → Ta(CH3)4Cl + In(CH3)2Cl", "ωB97M-V": 31.0, "PW6B95-D3(BJ)": 34.8, "PBE0-D3(BJ)": 34.0, "r²SCAN-D4": 33.3}, {"member": "Ta(CH3)3Cl2 + N2H4 → Ta(NH2NH)(CH3)3Cl + HCl", "note": "Its own record has doubts.", "ωB97M-V": 11.2, "PW6B95-D3(BJ)": 13.4, "PBE0-D3(BJ)": 15.8, "r²SCAN-D4": 15.3}, {"member": "Ta(CH3)3Cl2 + PH3 → Ta(CH3)3(PH2)Cl + HCl", "ωB97M-V": 144.3, "PW6B95-D3(BJ)": 145.0, "PBE0-D3(BJ)": 138.2, "r²SCAN-D4": 147.7}, {"member": "Ta(CH3)3Cl2 + Si2H6 → Ta(SiH3)(CH3)3Cl + SiH3Cl", "ωB97M-V": 84.4, "PW6B95-D3(BJ)": 91.0, "PBE0-D3(BJ)": 92.0, "r²SCAN-D4": 99.0}, {"member": "Ta(CH3)3Cl2 + Si2H6 → TaH(CH3)3Cl + SiH3SiH2Cl", "ωB97M-V": 93.2, "PW6B95-D3(BJ)": 99.1, "PBE0-D3(BJ)": 95.7, "r²SCAN-D4": 102.0}, {"member": "Ta(CH3)3Cl2 + SiH3N(CH3)2 → Ta(N(CH3)2)(CH3)3Cl + SiH3Cl", "ωB97M-V": 21.3, "PW6B95-D3(BJ)": 23.4, "PBE0-D3(BJ)": 20.8, "r²SCAN-D4": 22.5}, {"member": "Ta(CH3)3Cl2 + SiH4 → Ta(SiH3)(CH3)3Cl + HCl", "ωB97M-V": 177.2, "PW6B95-D3(BJ)": 178.0, "PBE0-D3(BJ)": 169.8, "r²SCAN-D4": 184.5}, {"member": "Ta(CH3)3Cl2 + Zn(C2H5)2 → Ta(C2H5)(CH3)3Cl + Zn(C2H5)Cl", "ωB97M-V": 22.1, "PW6B95-D3(BJ)": 26.5, "PBE0-D3(BJ)": 26.4, "r²SCAN-D4": 29.9}], "agreement": {"margin": 4.0, "all methods": {"on_each_member's_sign": {"agree": 18, "disagree": 0, "too_close_to_tell": 2}, "on_each_pair's_order": {"agree": 170, "disagree": 4, "too_close_to_tell": 16}}, "PW6B95-D3(BJ) against ωB97M-V": {"on_each_member's_sign": {"agree": 18, "disagree": 0, "too_close_to_tell": 2}, "on_each_pair's_order": {"agree": 177, "disagree": 2, "too_close_to_tell": 11}, "mean_difference": 2.76, "mean_absolute_difference_as_percent_of_the_mean_size": 7.5, "mean_absolute_difference_in_changes_between_members_as_percent_of_their_mean_size": 6.0}, "PBE0-D3(BJ) against ωB97M-V": {"on_each_member's_sign": {"agree": 18, "disagree": 0, "too_close_to_tell": 2}, "on_each_pair's_order": {"agree": 171, "disagree": 3, "too_close_to_tell": 16}, "mean_difference": 2.04, "mean_absolute_difference_as_percent_of_the_mean_size": 9.7, "mean_absolute_difference_in_changes_between_members_as_percent_of_their_mean_size": 10.7}, "r²SCAN-D4 against ωB97M-V": {"on_each_member's_sign": {"agree": 19, "disagree": 0, "too_close_to_tell": 1}, "on_each_pair's_order": {"agree": 178, "disagree": 0, "too_close_to_tell": 12}, "mean_difference": 4.37, "mean_absolute_difference_as_percent_of_the_mean_size": 8.8, "mean_absolute_difference_in_changes_between_members_as_percent_of_their_mean_size": 7.1}}}, {"quantity": "the enthalpy of the fastest path's highest saddle over the free reactants at 298 K, in kJ/mol", "methods_and_checks": ["Single points in def2-TZVPD in PySCF, on ωB97X-D3(BJ) structures (or in a few cases ωB97X-V's) that the learned potential OrbMol-v2 proposed, with harmonic thermal terms. Each is one reaction of free molecules in the gas, which was listed by rule, and the pair may react faster in another way. Against measurements on small molecules, ωB97M-V missed three of our five marks. Its reaction enthalpies are off by 7 kJ/mol on average (8%) in 27 cases with no transition metal, which passed, and by 20 (24%) in 14 with one, which missed. Its 16 rates of abstraction are off threefold on average, which passed. Its 12 other rates are off twentyfold, and their changes between like cases by 106%, which missed. The worst are its only two of transition metals: Ti(NMe2)4 with NH3 is ten million times too slow, for no known reason, and Fe(CO)4 with H2, which changes spin, 20,000 times too fast. Its 20 activation energies are off by 7 kJ/mol (42%), which missed. In that order CCSD(T), which lacks that Ti case, is off by 6%, 16%, elevenfold, eightfold and 21%. Four more cases have no calculated rate. Nearly all the rates are of silanes and germanes, and none is of Mo, W, Ru, Rh or Ir, nor of an exchange between centres, a silylation, an addition to an oxo or a transfer of O."], "members": [{"member": "Ta(CH3)3Cl2 + CH3C(O)OH → Ta(CH3C(O)O)(CH3)3Cl + HCl", "ωB97M-V": -8.7, "PW6B95-D3(BJ)": -2.2, "PBE0-D3(BJ)": -6.4, "r²SCAN-D4": -14.3}, {"member": "Ta(CH3)3Cl2 + CH3CH2OH → Ta(CH3CH2O)(CH3)3Cl + HCl", "ωB97M-V": 12.7, "PW6B95-D3(BJ)": 15.7, "PBE0-D3(BJ)": 11.5, "r²SCAN-D4": 3.8}, {"member": "Ta(CH3)3Cl2 + CH3OH → Ta(CH3O)(CH3)3Cl + HCl", "ωB97M-V": 17.0, "PW6B95-D3(BJ)": 20.4, "PBE0-D3(BJ)": 15.9, "r²SCAN-D4": 7.0}, {"member": "Ta(CH3)3Cl2 + CH3SH → Ta(CH3S)(CH3)3Cl + HCl", "ωB97M-V": 74.7, "PW6B95-D3(BJ)": 72.8, "PBE0-D3(BJ)": 64.6, "r²SCAN-D4": 65.4}, {"member": "Ta(CH3)3Cl2 + Ga(CH3)3 → Ta(CH3)4Cl + Ga(CH3)2Cl", "note": "Its own record has doubts.", "ωB97M-V": 6.0, "PW6B95-D3(BJ)": 7.4, "PBE0-D3(BJ)": 12.0, "r²SCAN-D4": 11.7}, {"member": "Ta(CH3)3Cl2 + GeH4 → TaH(CH3)3Cl + GeH3Cl", "ωB97M-V": 130.0, "PW6B95-D3(BJ)": 124.1, "PBE0-D3(BJ)": 121.9, "r²SCAN-D4": 129.2}, {"member": "Ta(CH3)3Cl2 + HBr → Ta(CH3)3BrCl + HCl", "ωB97M-V": 49.7, "PW6B95-D3(BJ)": 45.0, "PBE0-D3(BJ)": 38.0, "r²SCAN-D4": 38.2}, {"member": "Ta(CH3)3Cl2 + HCOOH → Ta(HCOO)(CH3)3Cl + HCl", "ωB97M-V": -4.3, "PW6B95-D3(BJ)": 2.1, "PBE0-D3(BJ)": -2.0, "r²SCAN-D4": -10.5}, {"member": "Ta(CH3)3Cl2 + HI → Ta(CH3)3ClI + HCl", "ωB97M-V": 63.8, "PW6B95-D3(BJ)": 54.8, "PBE0-D3(BJ)": 48.3, "r²SCAN-D4": 51.4}, {"member": "Ta(CH3)3Cl2 + N2H4 → Ta(NH2NH)(CH3)3Cl + HCl", "note": "Its own record has doubts.", "ωB97M-V": -3.2, "PW6B95-D3(BJ)": -2.0, "PBE0-D3(BJ)": -13.8, "r²SCAN-D4": -17.6}, {"member": "Ta(CH3)3Cl2 + PH3 → Ta(CH3)3(PH2)Cl + HCl", "ωB97M-V": 139.8, "PW6B95-D3(BJ)": 134.7, "PBE0-D3(BJ)": 121.6, "r²SCAN-D4": 129.1}, {"member": "Ta(CH3)3Cl2 + Si2H6 → Ta(SiH3)(CH3)3Cl + SiH3Cl", "ωB97M-V": 171.1, "PW6B95-D3(BJ)": 152.0, "PBE0-D3(BJ)": 161.5, "r²SCAN-D4": 177.1}, {"member": "Ta(CH3)3Cl2 + Si2H6 → TaH(CH3)3Cl + SiH3SiH2Cl", "ωB97M-V": 106.4, "PW6B95-D3(BJ)": 97.7, "PBE0-D3(BJ)": 96.5, "r²SCAN-D4": 104.9}, {"member": "Ta(CH3)3Cl2 + SiH3N(CH3)2 → Ta(N(CH3)2)(CH3)3Cl + SiH3Cl", "ωB97M-V": 65.1, "PW6B95-D3(BJ)": 61.8, "PBE0-D3(BJ)": 67.7, "r²SCAN-D4": 72.7}, {"member": "Ta(CH3)3Cl2 + SiH4 → Ta(SiH3)(CH3)3Cl + HCl", "ωB97M-V": 186.8, "PW6B95-D3(BJ)": 181.1, "PBE0-D3(BJ)": 169.8, "r²SCAN-D4": 182.2}], "agreement": {"margin": 4.0, "all methods": {"on_each_member's_sign": {"agree": 11, "disagree": 0, "too_close_to_tell": 4}, "on_each_pair's_order": {"agree": 96, "disagree": 4, "too_close_to_tell": 5}}, "PW6B95-D3(BJ) against ωB97M-V": {"on_each_member's_sign": {"agree": 12, "disagree": 0, "too_close_to_tell": 3}, "on_each_pair's_order": {"agree": 102, "disagree": 0, "too_close_to_tell": 3}, "mean_difference": -2.77, "mean_absolute_difference_as_percent_of_the_mean_size": 8.2, "mean_absolute_difference_in_changes_between_members_as_percent_of_their_mean_size": 10.0}, "PBE0-D3(BJ) against ωB97M-V": {"on_each_member's_sign": {"agree": 13, "disagree": 0, "too_close_to_tell": 2}, "on_each_pair's_order": {"agree": 98, "disagree": 1, "too_close_to_tell": 6}, "mean_difference": -6.65, "mean_absolute_difference_as_percent_of_the_mean_size": 12.1, "mean_absolute_difference_in_changes_between_members_as_percent_of_their_mean_size": 11.9}, "r²SCAN-D4 against ωB97M-V": {"on_each_member's_sign": {"agree": 13, "disagree": 0, "too_close_to_tell": 2}, "on_each_pair's_order": {"agree": 96, "disagree": 3, "too_close_to_tell": 6}, "mean_difference": -5.11, "mean_absolute_difference_as_percent_of_the_mean_size": 11.1, "mean_absolute_difference_in_changes_between_members_as_percent_of_their_mean_size": 10.6}}}]}